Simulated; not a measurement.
{"series": "Adsorption of the compounds M(NMe2)4 on fluorinated bixbyite In₂O₃(111), with 3.4 bridging F per nm²", "what_changes": "the central atom M", "about": "These values are gathered from the members' own records, and the series may have further members that aren't given here. A pair of members is compared in the methods that have both. The methods disagree on it if two put it in opposite orders, each by more than any stated margin, and it's otherwise too close to tell if one is within that margin. Signs are counted likewise. A percentage is null where the mean size is within the margin. Agreement between methods doesn't show that they're right.", "quantities": [{"quantity": "adsorption energy, in eV", "methods_and_checks": ["Plane-wave PAW DFT, with one adsorbate in a periodic slab's cell. A learned potential proposed the poses, r²SCAN+rVV10 relaxed the best, and the other functionals took its lowest structure, which they relaxed again on metals and left as it was elsewhere, so another form may be lower in them. Each value is for the lowest structure found in which the adsorbate stays whole, counted from the clean slab and the free adsorbate, and is negative for binding. A member that reacted in every start, or in effect in its lowest structure, is missing. Reactions weren't searched for and no barrier was calculated, so a member with no remark on a lower product may be only metastable too. Members can also differ in their cell, as each one's coverage shows, and unlike surfaces in their slab's thickness and in how fully they're ended."], "members": [{"member": "Ti(NMe2)4", "note": "0.6 per nm²; Ti bonded to the surface's F at 1.98 Å, with 1 In–F bond of the slab opened; its class is unchecked against measurements", "r²SCAN+rVV10": -2.7, "rev-vdW-DF2": -2.05, "RPBE-D3": -1.98, "HSE06-D3": -2.64, "ωB97M-V": -2.78}, {"member": "Zr(NMe2)4", "note": "0.6 per nm²; Zr bonded to the surface's F at 2.10 Å, with 1 In–F bond of the slab opened; its class is unchecked against measurements", "r²SCAN+rVV10": -3.17, "rev-vdW-DF2": -2.5, "RPBE-D3": -2.36, "HSE06-D3": -3.14, "ωB97M-V": -3.3}, {"member": "Sn(NMe2)4", "note": "0.6 per nm²; N bonded to the surface's In at 2.31 Å, with 1 In–F bond of the slab opened; its class is unchecked against measurements", "r²SCAN+rVV10": -2.94, "rev-vdW-DF2": -2.3, "RPBE-D3": -2.1, "HSE06-D3": -2.82, "ωB97M-V": -2.93}, {"member": "Hf(NMe2)4", "note": "0.6 per nm²; Hf bonded to the surface's O at 2.19 Å, with 1 In–O and 1 In–F bonds of the slab opened; its class is unchecked against measurements", "r²SCAN+rVV10": -3.16, "rev-vdW-DF2": -2.32, "RPBE-D3": -1.99, "HSE06-D3": -3.08, "ωB97M-V": -3.35}], "agreement": {"margin": 0.05, "all methods": {"on_each_member's_sign": {"agree": 4, "disagree": 0}, "on_each_pair's_order": {"agree": 3, "disagree": 1, "too_close_to_tell": 2}}, "rev-vdW-DF2 against r²SCAN+rVV10": {"on_each_member's_sign": {"agree": 4, "disagree": 0}, "on_each_pair's_order": {"agree": 4, "disagree": 0, "too_close_to_tell": 2}, "mean_difference": 0.7, "mean_absolute_difference_as_percent_of_the_mean_size": 23.4, "mean_absolute_difference_in_changes_between_members_as_percent_of_their_mean_size": 38.0}, "RPBE-D3 against r²SCAN+rVV10": {"on_each_member's_sign": {"agree": 4, "disagree": 0}, "on_each_pair's_order": {"agree": 3, "disagree": 1, "too_close_to_tell": 2}, "mean_difference": 0.885, "mean_absolute_difference_as_percent_of_the_mean_size": 29.6, "mean_absolute_difference_in_changes_between_members_as_percent_of_their_mean_size": 84.7}, "HSE06-D3 against r²SCAN+rVV10": {"on_each_member's_sign": {"agree": 4, "disagree": 0}, "on_each_pair's_order": {"agree": 5, "disagree": 0, "too_close_to_tell": 1}, "mean_difference": 0.0725, "mean_absolute_difference_as_percent_of_the_mean_size": 2.4, "mean_absolute_difference_in_changes_between_members_as_percent_of_their_mean_size": 17.8}, "ωB97M-V against r²SCAN+rVV10": {"on_each_member's_sign": {"agree": 4, "disagree": 0}, "on_each_pair's_order": {"agree": 5, "disagree": 0, "too_close_to_tell": 1}, "mean_difference": -0.0975, "mean_absolute_difference_as_percent_of_the_mean_size": 3.4, "mean_absolute_difference_in_changes_between_members_as_percent_of_their_mean_size": 39.9}}}]}